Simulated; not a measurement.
{"series": "Wet etching by H₂O₂ with HCl, as an oxidant, with 3 further water molecules: A bond at a corner of a ten-atom cage cut from silicon and capped with H, as on a (111) face", "what_changes": "the centre's groups", "about": "These values are gathered from the members' own records, and the series may have further members that aren't given here. A pair of members is compared in the methods that have both. The methods disagree on it if two put it in opposite orders, each by more than any stated margin, and it's otherwise too close to tell if one is within that margin. Signs are counted likewise. A percentage is null where the mean size is within the margin. Agreement between methods doesn't show that they're right.", "quantities": [{"quantity": "the free-energy barrier at 25 °C, in kJ/mol, as the largest rise from the separate reactants, their complex or an intermediate", "methods_and_checks": ["Each cluster is a free molecule, whose name gives the bond that breaks after a dash, or as atoms 1 and 2 of its SMILES, and one step's rate isn't a film's etch rate. The functionals' values are def2-TZVPD single points by PySCF 2.15.1, in SMD water unless another continuum is named, on B3LYP-D4's structures, which a learned potential proposed, and with B3LYP-D4's vibrations. Any CCSD(T) is Psi4 1.11's DLPNO, with MP2's correction to the basis limit and ωB97M-V's solvation. The separate reactants are the cluster alone, and the etchant with its waters, each at 1 mol/L but for water, which is pure. Every method's barrier is along the path whose top is the lowest found by ωB97M-V, though it may start from a minimum beside that path, and every method's highest free energy is on that same path, which needn't be the lowest by the other methods. These calculations missed their check against measurements. ωB97M-V's barriers are 13 kJ/mol (17%) off on average for molecules in water, and order 49 of 53 clearly different pairs rightly, but its differences are about as far off as the measured ones are large. Against films' etch rates it's 27 kJ/mol (30%) off for Si, Ge and their compounds, and 44 (54%) too low for metals' oxides. It orders only 24 of 35 clear pairs of films rightly, and wrongly makes nitride faster than silica in dilute HF, and Ge slower than Si in H₂O₂.", "In our oxidations by peroxides, ωB97M-V is on average 14 kJ/mol (about 12% of the barrier) above CCSD(T) at 100 highest saddles whose O–O is over 1.7 Å, by up to 49, but on average level with it at 292 shorter ones. So a barrier with a long O–O is probably too high, and its choice between two mechanisms with unlike O–O lengths is unreliable.", "The products' complex is the lowest oxidised form that was found, which may lie further steps beyond the last saddle.", "The etchant's parts start together, and the cost of bringing them together from a dilute bath is left out."], "members": [{"member": "SiH–Si at a corner of a ten-atom cage cut from silicon and capped with H, as on a (111) face", "note": "Oxidation in one step. Its zero leaves out the coming together of Cl⁻, H₃O⁺ and H₂O₂ from a dilute bath, whose free energy is +42 kJ/mol by ωB97M-V at 1 mol/L, from three waters round each. Its record lists a doubt.", "ωB97M-V": 131.4, "PBE0-D3(BJ)": 128.3, "r²SCAN-D4": 103.8, "LC-ωPBE-D3(BJ)": 149.9, "ωB97M-V in C-PCM": 141.5}, {"member": "Si(OH)–Si at a corner of a ten-atom cage cut from silicon and capped with H, as on a (111) face", "note": "Oxidation in several steps. Its zero leaves out the coming together of Cl⁻, H₃O⁺ and H₂O₂ from a dilute bath, whose free energy is +42 kJ/mol by ωB97M-V at 1 mol/L, from three waters round each.", "ωB97M-V": 113.0, "PBE0-D3(BJ)": 102.3, "r²SCAN-D4": 80.8, "LC-ωPBE-D3(BJ)": 135.5, "ωB97M-V in C-PCM": 120.5}, {"member": "SiF–Si at a corner of a ten-atom cage cut from silicon and capped with H, as on a (111) face", "note": "Oxidation in several steps. Its zero leaves out the coming together of Cl⁻, H₃O⁺ and H₂O₂ from a dilute bath, whose free energy is +42 kJ/mol by ωB97M-V at 1 mol/L, from three waters round each.", "ωB97M-V": 100.0, "PBE0-D3(BJ)": 91.9, "r²SCAN-D4": 80.7, "LC-ωPBE-D3(BJ)": 117.5, "ωB97M-V in C-PCM": 112.0}], "agreement": {"margin": 4.0, "all methods": {"on_each_member's_sign": {"agree": 3, "disagree": 0}, "on_each_pair's_order": {"agree": 2, "disagree": 0, "too_close_to_tell": 1}}, "PBE0-D3(BJ) against ωB97M-V": {"on_each_member's_sign": {"agree": 3, "disagree": 0}, "on_each_pair's_order": {"agree": 3, "disagree": 0}, "mean_difference": -7.3, "mean_absolute_difference_as_percent_of_the_mean_size": 6.4, "mean_absolute_difference_in_changes_between_members_as_percent_of_their_mean_size": 24.2}, "r²SCAN-D4 against ωB97M-V": {"on_each_member's_sign": {"agree": 3, "disagree": 0}, "on_each_pair's_order": {"agree": 2, "disagree": 0, "too_close_to_tell": 1}, "mean_difference": -26.4, "mean_absolute_difference_as_percent_of_the_mean_size": 23.0, "mean_absolute_difference_in_changes_between_members_as_percent_of_their_mean_size": 41.1}, "LC-ωPBE-D3(BJ) against ωB97M-V": {"on_each_member's_sign": {"agree": 3, "disagree": 0}, "on_each_pair's_order": {"agree": 3, "disagree": 0}, "mean_difference": 19.5, "mean_absolute_difference_as_percent_of_the_mean_size": 17.0, "mean_absolute_difference_in_changes_between_members_as_percent_of_their_mean_size": 15.9}, "ωB97M-V in C-PCM against ωB97M-V": {"on_each_member's_sign": {"agree": 3, "disagree": 0}, "on_each_pair's_order": {"agree": 3, "disagree": 0}, "mean_difference": 9.87, "mean_absolute_difference_as_percent_of_the_mean_size": 8.6, "mean_absolute_difference_in_changes_between_members_as_percent_of_their_mean_size": 14.3}}}, {"quantity": "the path's highest free energy above the separate reactants at 25 °C, in kJ/mol", "methods_and_checks": ["Each cluster is a free molecule, whose name gives the bond that breaks after a dash, or as atoms 1 and 2 of its SMILES, and one step's rate isn't a film's etch rate. The functionals' values are def2-TZVPD single points by PySCF 2.15.1, in SMD water unless another continuum is named, on B3LYP-D4's structures, which a learned potential proposed, and with B3LYP-D4's vibrations. Any CCSD(T) is Psi4 1.11's DLPNO, with MP2's correction to the basis limit and ωB97M-V's solvation. The separate reactants are the cluster alone, and the etchant with its waters, each at 1 mol/L but for water, which is pure. Every method's barrier is along the path whose top is the lowest found by ωB97M-V, though it may start from a minimum beside that path, and every method's highest free energy is on that same path, which needn't be the lowest by the other methods. These calculations missed their check against measurements. ωB97M-V's barriers are 13 kJ/mol (17%) off on average for molecules in water, and order 49 of 53 clearly different pairs rightly, but its differences are about as far off as the measured ones are large. Against films' etch rates it's 27 kJ/mol (30%) off for Si, Ge and their compounds, and 44 (54%) too low for metals' oxides. It orders only 24 of 35 clear pairs of films rightly, and wrongly makes nitride faster than silica in dilute HF, and Ge slower than Si in H₂O₂.", "In our oxidations by peroxides, ωB97M-V is on average 14 kJ/mol (about 12% of the barrier) above CCSD(T) at 100 highest saddles whose O–O is over 1.7 Å, by up to 49, but on average level with it at 292 shorter ones. So a barrier with a long O–O is probably too high, and its choice between two mechanisms with unlike O–O lengths is unreliable.", "The products' complex is the lowest oxidised form that was found, which may lie further steps beyond the last saddle.", "The etchant's parts start together, and the cost of bringing them together from a dilute bath is left out."], "members": [{"member": "SiH–Si at a corner of a ten-atom cage cut from silicon and capped with H, as on a (111) face", "ωB97M-V": 131.4, "PBE0-D3(BJ)": 128.3, "r²SCAN-D4": 103.8, "LC-ωPBE-D3(BJ)": 149.9, "ωB97M-V in C-PCM": 141.5}, {"member": "Si(OH)–Si at a corner of a ten-atom cage cut from silicon and capped with H, as on a (111) face", "ωB97M-V": 113.0, "PBE0-D3(BJ)": 102.3, "r²SCAN-D4": 80.8, "LC-ωPBE-D3(BJ)": 135.5, "ωB97M-V in C-PCM": 120.5}, {"member": "SiF–Si at a corner of a ten-atom cage cut from silicon and capped with H, as on a (111) face", "ωB97M-V": 100.0, "PBE0-D3(BJ)": 91.9, "r²SCAN-D4": 80.7, "LC-ωPBE-D3(BJ)": 117.5, "ωB97M-V in C-PCM": 112.0}], "agreement": {"margin": 4.0, "all methods": {"on_each_member's_sign": {"agree": 3, "disagree": 0}, "on_each_pair's_order": {"agree": 2, "disagree": 0, "too_close_to_tell": 1}}, "PBE0-D3(BJ) against ωB97M-V": {"on_each_member's_sign": {"agree": 3, "disagree": 0}, "on_each_pair's_order": {"agree": 3, "disagree": 0}, "mean_difference": -7.3, "mean_absolute_difference_as_percent_of_the_mean_size": 6.4, "mean_absolute_difference_in_changes_between_members_as_percent_of_their_mean_size": 24.2}, "r²SCAN-D4 against ωB97M-V": {"on_each_member's_sign": {"agree": 3, "disagree": 0}, "on_each_pair's_order": {"agree": 2, "disagree": 0, "too_close_to_tell": 1}, "mean_difference": -26.4, "mean_absolute_difference_as_percent_of_the_mean_size": 23.0, "mean_absolute_difference_in_changes_between_members_as_percent_of_their_mean_size": 41.1}, "LC-ωPBE-D3(BJ) against ωB97M-V": {"on_each_member's_sign": {"agree": 3, "disagree": 0}, "on_each_pair's_order": {"agree": 3, "disagree": 0}, "mean_difference": 19.5, "mean_absolute_difference_as_percent_of_the_mean_size": 17.0, "mean_absolute_difference_in_changes_between_members_as_percent_of_their_mean_size": 15.9}, "ωB97M-V in C-PCM against ωB97M-V": {"on_each_member's_sign": {"agree": 3, "disagree": 0}, "on_each_pair's_order": {"agree": 3, "disagree": 0}, "mean_difference": 9.87, "mean_absolute_difference_as_percent_of_the_mean_size": 8.6, "mean_absolute_difference_in_changes_between_members_as_percent_of_their_mean_size": 14.3}}}]}